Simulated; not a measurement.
{"material": "R-3m Bi(01-12) on R-3m LiRhO₂(10-14)", "family": "metals on semiconductors and insulators", "design": {"substrate": "LiRhO2", "film": "Bi", "fit": 1}, "method": "One abrupt interface between two stoichiometric slabs in vacuum, at 0 K, with the film strained to the substrate. Indices are on the axes of each space group's standard setting. Each crystal was relaxed beforehand in r²SCAN+rVV10 in VASP. The learned potential PET-MAD ranked its faces and endings, and with D3 chose the arrangement, and but for magnetic metals and some other magnets set the film's thinning and inner displacements and each slab's far face, which DFT holds as they are. r²SCAN+rVV10 in our DFT code (PAW, 480 eV, dipole correction) relaxed up to 6 Å on each side of the interface, and the same atoms of each slab alone, for up to three pairs of endings. The values are those of the pair with the highest work of separation less the cost of its two cuts, which is the potential's less what the bare slabs gain in DFT. Band edges are those of the unstrained bulk crystals in HSE06, plus any spin–orbit shift from r²SCAN in VASP, lined up by the atoms' potentials in each slab's middle, and followed to the interface along any field there.", "check_against_measurements": {"summary": "The barriers were compared with published measurements on 249 pairs, whatever face was measured and with a pair's two barriers related by its measured gap, and were 0.45 eV off for electrons and 0.53 for holes (root mean square), with the largest misses on wide gaps. Their differences between two substrates under one metal beat predicting none, though for electrons only narrowly without the gaps of over 5 eV, but those between two metals on one substrate didn't: they were 0.44 eV off against 0.38, though 70% of those measured at 0.2 eV or more had the right sign. The works were compared with those of 62 pairs, mostly from liquid drops on ceramics or glass and then raised by 28% (the median by which the solid metals' calculated surface energies exceed their liquids' measured surface tensions), and were 0.76 J/m² too high on average, most of all on nitrides, SiC and diamond, and their differences were worse than predicting none (1.04 against 0.54 J/m²). The dipole is unchecked. Where two metals' barriers were calculated to differ by 0.65 eV or more, the measured difference was typically a third of that, so a ranking of metals is the calculation's, and may not hold in real contacts. The 25 electron barriers that were calculated at 0.6 eV or less, with 1.5 eV or more for holes, were 0.5 eV too low on average. About a fifth of the library was added after this comparison: most of its magnets, ordered alloys and semimetals, every crystal of over 24 atoms, and those with Pr, Nd or a noble gas. Eleven electron barriers with those metals, seven of them Cr's, were then 0.77 eV off, or 0.43 without Cr on BN, which was 2.2 eV too low. Three more were stopped unfinished.", "properties": {"electron barrier": {"bar": "missed, with an error in a change of substrate of 0.63 eV, against a bar of 0.40 and 1.31 for predicting no change", "least_change_taken_as_resolved": "0.65 eV"}, "hole barrier": {"bar": "missed, with an error in a change of substrate of 0.80 eV, against a bar of 0.40 and 1.71 for predicting no change", "least_change_taken_as_resolved": "0.8 eV"}}, "failed": {"a barrier's change between two metals on one substrate": "an error of 0.44 eV, against a bar of 0.40 and 0.38 for predicting no change", "work of separation": "an error in a change of 1.04 J/m², against a bar of 0.45 and 0.54 for predicting no change"}}, "known_limit": "Against measurements of liquid metals on crystals with a gap, this method's works of separation did worse than predicting no change. They are those of ideal, clean faces, and can be many times the measured ones, above all on diamond, SiC and nitrides. Our DFT code often warns that a k-mesh, which is shifted off Γ, lacks the crystal's symmetry. For 107 bulk crystals with that warning, the HSE06 gaps were within 0.1 eV of VASP's. Its effect on the slabs is untested.", "warnings": ["So thin a slab of Bi(01-12) tends to pair its four planes into two bilayers, and then lacks the bulk's interior.", "Nothing tests how far the two crystals would react in time, or whether this interface could be grown. Other faces, endings or oxygen contents can give very different values."], "caution": "Some of these results are doubtful; see the notes after them.", "substrate": {"formula": "LiRhO2", "space_group": "R-3m", "lattice_lengths_A": [3.034, 3.034, 13.973], "face": "(10-14)", "cells_in_the_ending": 1, "outer_planes_before_relaxing": "LiRhO₂, LiRhO₂ at 2.1 Å", "on_the_relaxed_bare_face": "each element's outermost atom lies at a depth of 0.0 Å for Rh, 0.0 Å for O and 0.1 Å for Li", "hse06_gap_eV": 3.38, "r2scan_rvv10_gap_without_spin_orbit_coupling_eV": 1.85, "spin_orbit_coupling_included": true, "bare_ionisation_energy_eV": 5.53, "bare_electron_affinity_eV": 2.15}, "film": {"formula": "Bi", "space_group": "R-3m", "lattice_lengths_A": [4.524, 4.524, 12.052], "face": "(01-12)", "cells_in_the_ending": 1, "outer_planes_before_relaxing": "Bi₂, Bi₂ at 3.4 Å", "note": "The lattice lengths are the unstrained crystal's, and the bare levels the strained film's.", "bare_work_function_eV": 4.1}, "fit": "4 cells of Bi(01-12) on 5 of LiRhO₂(10-14), with [20-2-1] along [3-2-1-1], in 88.4 Å² and 212 atoms; the film is strained by +2.8% and −0.8% in the plane and −0.1% along its normal", "values": {"electron_barrier_eV": 2.04, "hole_barrier_eV": 1.34, "work_of_separation_J_per_m2": 0.99, "shortest_distance_across_A": 2.55, "interface_dipole_eV": -0.09}, "standard_errors": {"electron_barrier_eV": 0.1, "hole_barrier_eV": 0.1, "interface_dipole_eV": 0.1}, "definitions": {"electron_barrier_eV": "The substrate's conduction edge less the Fermi level.", "hole_barrier_eV": "The Fermi level less the substrate's valence edge.", "work_of_separation_J_per_m2": "The energy to part the interface into two relaxed slabs, with the film still strained.", "shortest_distance_across_A": "The shortest distance between an atom of the substrate and one of the film.", "interface_dipole_eV": "How far joining raises the film's levels against the substrate's, from where a common vacuum level puts them.", "standard_errors": "Rough allowances for tied endings, a field in a slab, charge in r²SCAN's bands or a semimetal's gap on the k-mesh. They aren't statistical, and leave out the method's own error."}, "search": ["the learned potential PET-MAD, with D3's dispersion, relaxed 32 placings, and has a work of separation of 1.03 J/m² for this one", "LiRhO₂ ends, before relaxing and in one cell of its face, in LiRhO₂, LiRhO₂ at 2.1 Å", "Bi ends, before relaxing and in one cell of its face, in Bi₂, Bi₂ at 3.4 Å"], "other_endings": [], "bonding": "shortest distance across 2.55 Å (Bi–O, the film's atom first); contacts within 1.17 times their covalent radii and 0.7 Å of both atoms' shortest: Bi–Rh 9.0 per nm² at 2.65–3.11 Å, Bi–Li 2.3 per nm² at 2.99–3.11 Å", "structure": {"cell_A": [[3.034, 5.828, 0.0], [-12.137, 5.828, 0.0], [0.0, 0.0, 43.2]], "symbols": "O Li Rh O O Li Rh O O Li Rh O O Li Rh O O Li Rh O O Li Rh O O Li Rh O O Li Rh O O Li Rh O O Li Rh O O Li Rh O O Li Rh O O Li Rh O O Li Rh O O Li Rh O O Li Rh O O Li Rh O O Li Rh O O Li Rh O O Li Rh O O Li Rh O O Li Rh O O Li Rh O O Li Rh O O Li Rh O O Li Rh O O Li Rh O O Li Rh O O Li Rh O O Li Rh O O Li Rh O O Li Rh O O Li Rh O O Li Rh O O Li Rh O O Li Rh O O Li Rh O O Li Rh O O Li Rh O O Li Rh O O Li Rh O O Li Rh O O Li Rh O O Li Rh O O Li Rh O Bi Bi Bi Bi Bi Bi Bi Bi Bi Bi Bi Bi Bi Bi Bi Bi Bi Bi Bi Bi Bi Bi Bi Bi Bi Bi Bi Bi Bi Bi Bi Bi", "substrate_atoms": 180, "positions_from_the_learned_potential_A": [[-7.59, 6.41, 7.15], [-9.11, 4.98, 7.15], [-6.07, 7.76, 7.1], [-7.59, 9.19, 7.17], [-6.07, 7.95, 9.08], [-7.6, 6.38, 9.15], [-7.59, 9.32, 9.21], [-9.1, 4.88, 9.27], [-7.58, 9.52, 11.29], [-6.08, 8.03, 11.37], [-9.1, 5.09, 11.31], [-7.58, 6.49, 11.34], [-9.1, 5.28, 13.35], [-7.59, 9.59, 13.4], [-7.59, 6.67, 13.4], [-6.07, 8.07, 13.44], [-7.59, 6.86, 15.45], [-9.1, 5.34, 15.5], [-6.07, 8.25, 15.5], [-7.59, 9.65, 15.54], [-6.07, 8.44, 17.55], [-7.59, 6.92, 17.6], [-7.59, 9.83, 17.6], [-9.1, 5.4, 17.64], [-7.58, 10.01, 19.64], [-6.09, 8.48, 19.69], [-9.1, 5.58, 19.68], [-7.59, 6.97, 19.69], [-9.1, 5.75, 21.72], [-7.62, 10.0, 21.79], [-7.59, 7.16, 21.76], [-6.07, 8.53, 21.79], [-7.55, 7.25, 23.79], [-9.03, 5.57, 23.66], [-9.08, 8.61, 24.0], [-7.58, 10.04, 23.87], [-4.56, 6.41, 7.15], [-6.07, 4.98, 7.15], [-3.04, 7.76, 7.1], [-4.56, 9.19, 7.17], [-3.03, 7.95, 9.08], [-4.56, 6.38, 9.15], [-4.55, 9.32, 9.21], [-6.07, 4.88, 9.27], [-7.58, 3.7, 11.29], [-3.05, 8.03, 11.37], [-6.07, 5.09, 11.31], [-4.55, 6.49, 11.34], [-6.07, 5.28, 13.35], [-7.59, 3.76, 13.4], [-4.55, 6.67, 13.4], [-3.03, 8.07, 13.44], [-4.55, 6.86, 15.45], [-6.07, 5.34, 15.5], [-3.03, 8.25, 15.5], [-7.59, 3.82, 15.54], [-3.03, 8.44, 17.55], [-4.55, 6.92, 17.6], [-7.59, 4.0, 17.6], [-6.07, 5.4, 17.64], [-7.58, 4.18, 19.64], [-3.02, 8.48, 19.69], [-6.07, 5.58, 19.68], [-4.54, 6.97, 19.69], [-6.07, 5.77, 21.71], [-7.61, 4.17, 21.78], [-4.54, 7.16, 21.76], [-3.01, 8.52, 21.82], [-4.54, 7.27, 23.77], [-6.19, 5.64, 23.63], [-6.05, 8.66, 23.96], [-7.6, 4.22, 23.8], [-1.52, 6.41, 7.15], [-3.04, 4.98, 7.15], [-3.04, 1.93, 7.1], [-4.56, 3.36, 7.17], [-3.03, 2.12, 9.08], [-1.53, 6.38, 9.15], [-4.55, 3.5, 9.21], [-3.03, 4.88, 9.27], [-4.55, 3.7, 11.29], [-3.05, 2.2, 11.37], [-3.03, 5.09, 11.31], [-1.52, 6.49, 11.34], [-3.03, 5.28, 13.35], [-4.55, 3.76, 13.4], [-1.52, 6.67, 13.4], [-3.03, 2.24, 13.44], [-1.52, 6.86, 15.45], [-3.03, 5.34, 15.5], [-3.03, 2.42, 15.5], [-4.55, 3.82, 15.54], [-3.03, 2.61, 17.55], [-1.52, 6.92, 17.6], [-4.55, 4.0, 17.6], [-3.03, 5.4, 17.64], [-4.55, 4.18, 19.64], [-3.04, 2.66, 19.72], [-3.03, 5.57, 19.69], [-1.51, 6.96, 19.72], [-3.04, 5.75, 21.74], [-4.52, 4.18, 21.81], [-1.51, 7.14, 21.79], [-3.03, 2.68, 21.75], [-1.52, 7.31, 23.83], [-3.02, 5.58, 23.74], [-3.05, 8.7, 23.96], [-4.57, 4.24, 23.87], [-10.62, 6.41, 7.15], [-9.11, 10.81, 7.15], [-9.11, 7.76, 7.1], [1.51, 3.36, 7.17], [-9.1, 7.95, 9.08], [-10.63, 6.38, 9.15], [1.52, 3.5, 9.21], [-9.1, 10.71, 9.27], [1.52, 3.7, 11.29], [-9.12, 8.03, 11.37], [-9.1, 10.92, 11.31], [-10.62, 6.49, 11.34], [-9.1, 11.11, 13.35], [1.52, 3.76, 13.4], [-10.62, 6.67, 13.4], [-9.1, 8.07, 13.44], [-10.62, 6.86, 15.45], [-9.1, 11.17, 15.5], [-9.1, 8.25, 15.5], [1.52, 3.82, 15.54], [-9.1, 8.44, 17.55], [-10.62, 6.92, 17.6], [1.52, 4.0, 17.6], [-9.1, 11.23, 17.64], [1.52, 4.18, 19.64], [-9.14, 8.48, 19.7], [-9.1, 11.4, 19.69], [-10.62, 6.97, 19.7], [-9.09, 11.57, 21.74], [1.5, 4.17, 21.85], [-10.62, 7.15, 21.78], [-9.11, 8.54, 21.82], [-10.61, 7.25, 23.8], [-9.12, 11.46, 23.73], [0.0, 2.8, 23.99], [1.55, 4.17, 23.98], [1.51, 6.41, 7.15], [-0.0, 4.98, 7.15], [-0.0, 1.93, 7.1], [-1.52, 3.36, 7.17], [-0.0, 2.12, 9.08], [1.51, 6.38, 9.15], [-1.52, 3.5, 9.21], [0.0, 4.88, 9.27], [-1.52, 3.7, 11.29], [-0.01, 2.2, 11.37], [0.0, 5.09, 11.31], [1.52, 6.49, 11.34], [-0.0, 5.28, 13.35], [-1.52, 3.76, 13.4], [-1.52, 0.84, 13.4], [-0.0, 2.24, 13.44], [-1.52, 1.03, 15.45], [-0.0, 5.34, 15.5], [-0.0, 2.42, 15.5], [-1.52, 3.82, 15.54], [-0.0, 2.61, 17.55], [-1.52, 1.09, 17.6], [-1.52, 4.0, 17.6], [0.0, 5.4, 17.64], [-1.51, 4.18, 19.64], [-0.02, 2.66, 19.72], [0.0, 5.57, 19.69], [-1.51, 1.13, 19.71], [0.01, 5.74, 21.74], [-1.5, 4.15, 21.84], [-1.51, 1.32, 21.78], [0.01, 2.7, 21.76], [-1.53, 1.45, 23.8], [-0.03, 5.57, 23.72], [-3.03, 2.87, 23.96], [-1.48, 4.2, 23.87], [-4.25, 8.03, 36.1], [-7.67, 9.43, 36.07], [-7.36, 9.47, 33.02], [-4.68, 7.96, 33.03], [-8.77, 6.64, 29.51], [-7.57, 9.49, 29.61], [-7.42, 9.63, 26.26], [-4.59, 7.87, 26.34], [1.82, 5.11, 36.1], [-1.61, 6.51, 36.07], [-1.29, 6.56, 33.02], [1.39, 5.04, 33.03], [-2.81, 3.55, 29.84], [-1.74, 6.43, 29.65], [-1.37, 6.27, 26.64], [1.45, 5.1, 26.59], [-8.8, 6.57, 36.1], [-0.09, 2.14, 36.07], [0.23, 2.19, 33.02], [-9.23, 6.5, 33.03], [1.88, 5.11, 29.65], [-0.14, 2.17, 29.82], [0.24, 2.32, 26.63], [-9.15, 6.85, 26.44], [-2.73, 3.66, 36.1], [-6.16, 5.06, 36.07], [-5.84, 5.1, 33.02], [-3.17, 3.59, 33.03], [-4.37, 8.01, 29.61], [-6.18, 5.02, 29.43], [-5.7, 4.68, 26.35], [-3.09, 3.19, 26.61]], "relaxed_positions_A": [[-7.59, 6.41, 7.15], [-9.11, 4.98, 7.15], [-6.07, 7.76, 7.1], [-7.59, 9.19, 7.17], [-6.07, 7.95, 9.08], [-7.6, 6.38, 9.15], [-7.59, 9.32, 9.21], [-9.1, 4.88, 9.27], [-7.58, 9.52, 11.29], [-6.08, 8.03, 11.37], [-9.1, 5.09, 11.31], [-7.58, 6.49, 11.34], [-9.1, 5.28, 13.35], [-7.59, 9.59, 13.4], [-7.59, 6.67, 13.4], [-6.07, 8.07, 13.44], [-7.59, 6.86, 15.45], [-9.1, 5.34, 15.5], [-6.07, 8.25, 15.5], [-7.59, 9.65, 15.54], [-6.07, 8.44, 17.55], [-7.59, 6.92, 17.6], [-7.59, 9.83, 17.6], [-9.1, 5.4, 17.64], [-7.58, 10.01, 19.65], [-6.07, 8.47, 19.66], [-9.1, 5.59, 19.69], [-7.59, 6.98, 19.73], [-9.09, 5.78, 21.73], [-7.6, 10.04, 21.78], [-7.58, 7.17, 21.8], [-6.07, 8.55, 21.9], [-7.55, 7.26, 23.83], [-9.03, 5.6, 23.68], [-9.08, 8.67, 24.0], [-7.58, 10.05, 23.84], [-4.56, 6.41, 7.15], [-6.07, 4.98, 7.15], [-3.04, 7.76, 7.1], [-4.56, 9.19, 7.17], [-3.03, 7.95, 9.08], [-4.56, 6.38, 9.15], [-4.55, 9.32, 9.21], [-6.07, 4.88, 9.27], [-7.58, 3.7, 11.29], [-3.05, 8.03, 11.37], [-6.07, 5.09, 11.31], [-4.55, 6.49, 11.34], [-6.07, 5.28, 13.35], [-7.59, 3.76, 13.4], [-4.55, 6.67, 13.4], [-3.03, 8.07, 13.44], [-4.55, 6.86, 15.45], [-6.07, 5.34, 15.5], [-3.03, 8.25, 15.5], [-7.59, 3.82, 15.54], [-3.03, 8.44, 17.55], [-4.55, 6.92, 17.6], [-7.59, 4.0, 17.6], [-6.07, 5.4, 17.64], [-7.58, 4.19, 19.65], [-3.02, 8.46, 19.64], [-6.07, 5.59, 19.69], [-4.55, 6.98, 19.73], [-6.07, 5.8, 21.71], [-7.6, 4.19, 21.79], [-4.54, 7.17, 21.8], [-3.02, 8.53, 21.94], [-4.55, 7.27, 23.82], [-6.11, 5.65, 23.67], [-6.05, 8.69, 24.0], [-7.59, 4.24, 23.82], [-1.52, 6.41, 7.15], [-3.04, 4.98, 7.15], [-3.04, 1.93, 7.1], [-4.56, 3.36, 7.17], [-3.03, 2.12, 9.08], [-1.53, 6.38, 9.15], [-4.55, 3.5, 9.21], [-3.03, 4.88, 9.27], [-4.55, 3.7, 11.29], [-3.05, 2.2, 11.37], [-3.03, 5.09, 11.31], [-1.52, 6.49, 11.34], [-3.03, 5.28, 13.35], [-4.55, 3.76, 13.4], [-1.52, 6.67, 13.4], [-3.03, 2.24, 13.44], [-1.52, 6.86, 15.45], [-3.03, 5.34, 15.5], [-3.03, 2.42, 15.5], [-4.55, 3.82, 15.54], [-3.03, 2.61, 17.55], [-1.52, 6.92, 17.6], [-4.55, 4.0, 17.6], [-3.03, 5.4, 17.64], [-4.56, 4.19, 19.65], [-3.02, 2.65, 19.71], [-3.03, 5.58, 19.7], [-1.52, 6.97, 19.75], [-3.04, 5.77, 21.74], [-4.5, 4.19, 21.81], [-1.51, 7.16, 21.83], [-3.03, 2.7, 21.85], [-1.5, 7.31, 23.87], [-3.04, 5.61, 23.75], [-3.04, 8.72, 23.99], [-4.57, 4.24, 23.84], [-10.62, 6.41, 7.15], [-9.11, 10.81, 7.15], [-9.11, 7.76, 7.1], [1.51, 3.36, 7.17], [-9.1, 7.95, 9.08], [-10.63, 6.38, 9.15], [1.52, 3.5, 9.21], [-9.1, 10.71, 9.27], [1.52, 3.7, 11.29], [-9.12, 8.03, 11.37], [-9.1, 10.92, 11.31], [-10.62, 6.49, 11.34], [-9.1, 11.11, 13.35], [1.52, 3.76, 13.4], [-10.62, 6.67, 13.4], [-9.1, 8.07, 13.44], [-10.62, 6.86, 15.45], [-9.1, 11.17, 15.5], [-9.1, 8.25, 15.5], [1.52, 3.82, 15.54], [-9.1, 8.44, 17.55], [-10.62, 6.92, 17.6], [1.52, 4.0, 17.6], [-9.1, 11.23, 17.64], [1.52, 4.19, 19.65], [-9.12, 8.46, 19.63], [-9.1, 11.41, 19.7], [-10.62, 6.98, 19.73], [-9.09, 11.6, 21.74], [1.49, 4.2, 21.84], [-10.62, 7.17, 21.81], [-9.11, 8.54, 21.96], [-10.61, 7.27, 23.84], [-9.11, 11.49, 23.74], [0.0, 2.85, 24.02], [1.55, 4.21, 23.96], [1.51, 6.41, 7.15], [-0.0, 4.98, 7.15], [-0.0, 1.93, 7.1], [-1.52, 3.36, 7.17], [-0.0, 2.12, 9.08], [1.51, 6.38, 9.15], [-1.52, 3.5, 9.21], [0.0, 4.88, 9.27], [-1.52, 3.7, 11.29], [-0.01, 2.2, 11.37], [0.0, 5.09, 11.31], [1.52, 6.49, 11.34], [0.0, 5.28, 13.35], [-1.52, 3.76, 13.4], [-1.52, 0.84, 13.4], [0.0, 2.24, 13.44], [-1.52, 1.03, 15.45], [0.0, 5.34, 15.5], [0.0, 2.42, 15.5], [-1.52, 3.82, 15.54], [0.0, 2.61, 17.55], [-1.52, 1.09, 17.6], [-1.52, 4.0, 17.6], [0.0, 5.4, 17.64], [-1.52, 4.19, 19.65], [-0.01, 2.65, 19.7], [0.0, 5.58, 19.7], [-1.51, 1.14, 19.74], [0.01, 5.77, 21.74], [-1.5, 4.18, 21.83], [-1.51, 1.34, 21.81], [0.01, 2.72, 21.87], [-1.53, 1.47, 23.85], [-0.03, 5.63, 23.72], [-3.03, 2.91, 24.0], [-1.49, 4.23, 23.9], [-4.23, 8.0, 36.14], [-7.65, 9.4, 36.11], [-7.34, 9.45, 33.07], [-4.66, 7.93, 33.08], [-8.83, 6.59, 29.6], [-7.65, 9.48, 29.65], [-7.33, 9.66, 26.34], [-4.66, 7.91, 26.42], [1.84, 5.09, 36.14], [-1.59, 6.49, 36.11], [-1.27, 6.53, 33.07], [1.41, 5.02, 33.08], [-2.82, 3.51, 29.87], [-1.71, 6.37, 29.69], [-1.42, 6.17, 26.64], [1.42, 5.18, 26.61], [-8.78, 6.55, 36.14], [-0.07, 2.12, 36.11], [0.25, 2.16, 33.07], [-9.21, 6.48, 33.08], [1.83, 5.14, 29.7], [-0.12, 2.19, 29.86], [0.26, 2.37, 26.65], [-9.15, 6.89, 26.51], [-2.71, 3.63, 36.14], [-6.14, 5.03, 36.11], [-5.82, 5.08, 33.07], [-3.15, 3.56, 33.08], [-4.34, 7.94, 29.68], [-6.2, 5.02, 29.6], [-5.89, 4.72, 26.5], [-3.31, 3.15, 26.63]], "largest_force_eV_per_A": 0.049}, "notes_on_the_results": {"warnings": ["Bi has few states at its Fermi level, which its faces, strain or doping can therefore move, and it's calculated without spin–orbit coupling. On this k-mesh its slab shows a gap of 0.21 eV, within which that level is unsure, and the standard errors allow half of it."]}, "run_times": ["structure search with the learned potential PET-MAD and D3 (212 atoms): 355 s on 16 vCPUs (AMD EPYC).", "r²SCAN+rVV10 potentials and edges of a bulk crystal in our DFT code (4 atoms): 7 s on 16 vCPUs (AMD EPYC).", "HSE06 band edges of a bulk crystal in our DFT code (4 atoms): 5 s on 16 vCPUs (AMD EPYC).", "r²SCAN+rVV10 relaxation of a slab in our DFT code, 3 runs (32 to 212 atoms): 99 to 1,628 s each on 16 vCPUs (Intel Xeon).", "r²SCAN+rVV10 single point of a slab in our DFT code, 2 runs (180 to 212 atoms): 208 to 711 s each on 60 vCPUs (Intel Xeon).", "r²SCAN+rVV10 single point of a slab in our DFT code (32 atoms): 78 s on 16 vCPUs (Intel Xeon)."]}